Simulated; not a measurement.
{"material": "ScAl", "structure_type": "CsCl type", "space_group": "Pm-3m (221)", "method": "Plane-wave PAW DFT, on a perfect, fully ordered crystal. r²SCAN, PBEsol and RPBE each relaxed it at 0 K within its space group, and searched its primitive cell for a lower electronic or magnetic state. Each keeps its own lattice. The main method is r²SCAN, whose lattice and moments any further method takes, with no such search. Spin–orbit coupling is left out unless it's named. The values are thermal means at 295 K over the interpolated bands' Fermi surface, of both spins. ρλ is the resistivity times the mean free path if every state has the same path, and at equal specularity and reflection a lower one usually means that walls and grain boundaries cost less. Its mean is that of the mean conductivity. The ballistic conductance is per area of the named plane. Sheets are counted in the double-zone scheme where the space group sticks bands together. These values have no lab check of their own.", "conventional_cell_by_method": {"r²SCAN": {"a_A": 3.3703}, "PBEsol": {"a_A": 3.3449}, "RPBE": {"a_A": 3.4108}}, "primitive_cell_in_r²SCAN": {"vectors_A": [[3.3703, 0.0, 0.0], [0.0, 3.3703, 0.0], [0.0, 0.0, 3.3703]], "fractional_sites": [["Sc", 0.5, 0.5, 0.5], ["Al", 0.0, 0.0, 0.0]]}, "by_method": {"r²SCAN": {"rho_lambda_1e-16_ohm_m2": 19.7, "ballistic_conductance_1e15_S_m2": {"(001)": 0.377, "(110)": 0.385, "(111)": 0.378, "mean over all planes": 0.381}, "area_of_both_spins_per_A2": 15.5, "mean_speed_1e5_m_s": 5.4, "states_per_eV_and_atom": 0.357}, "PBEsol": {"rho_lambda_1e-16_ohm_m2": 19.9, "ballistic_conductance_1e15_S_m2": {"(001)": 0.371, "(110)": 0.381, "(111)": 0.375, "mean over all planes": 0.377}, "area_of_both_spins_per_A2": 15.4, "mean_speed_1e5_m_s": 4.97, "states_per_eV_and_atom": 0.379}, "RPBE": {"rho_lambda_1e-16_ohm_m2": 19.6, "ballistic_conductance_1e15_S_m2": {"(001)": 0.378, "(110)": 0.387, "(111)": 0.38, "mean over all planes": 0.383}, "area_of_both_spins_per_A2": 15.6, "mean_speed_1e5_m_s": 5.03, "states_per_eV_and_atom": 0.407}, "r²SCAN with spin–orbit coupling": {"rho_lambda_1e-16_ohm_m2": 19.6, "ballistic_conductance_1e15_S_m2": {"(001)": 0.378, "(110)": 0.385, "(111)": 0.379, "mean over all planes": 0.382}, "area_of_both_spins_per_A2": 15.6, "mean_speed_1e5_m_s": 5.4, "states_per_eV_and_atom": 0.357}, "LAK": {"rho_lambda_1e-16_ohm_m2": 20.1, "ballistic_conductance_1e15_S_m2": {"(001)": 0.37, "(110)": 0.376, "(111)": 0.37, "mean over all planes": 0.373}, "area_of_both_spins_per_A2": 15.2, "mean_speed_1e5_m_s": 5.64, "states_per_eV_and_atom": 0.331}, "TASK": {"rho_lambda_1e-16_ohm_m2": 21.2, "ballistic_conductance_1e15_S_m2": {"(001)": 0.35, "(110)": 0.356, "(111)": 0.351, "mean over all planes": 0.353}, "area_of_both_spins_per_A2": 14.4, "mean_speed_1e5_m_s": 5.79, "states_per_eV_and_atom": 0.304}, "HSE06": {"rho_lambda_1e-16_ohm_m2": 19.6, "ballistic_conductance_1e15_S_m2": {"(001)": 0.379, "(110)": 0.387, "(111)": 0.381, "mean over all planes": 0.383}, "area_of_both_spins_per_A2": 15.6, "mean_speed_1e5_m_s": 6.47, "states_per_eV_and_atom": 0.295}}, "mean_rho_lambda": {"range_across_methods_as_percent_of_their_mean": 8.4, "over_copper's_in_the_same_functional": {"r²SCAN": 2.99, "PBEsol": 3.05, "RPBE": 2.83, "r²SCAN with spin–orbit coupling": 2.98, "LAK": 3.05, "TASK": 3.23, "HSE06": 2.97}}, "sheets_in_r²SCAN_at_0_K_with_at_least_1_percent_of_the_area": [{"copies": 3, "form": "closed, around electrons", "percent_of_the_area": 49.0, "mean_speed_1e5_m_s": 5.69}, {"copies": 3, "form": "closed, around holes", "percent_of_the_area": 49.0, "mean_speed_1e5_m_s": 5.0}, {"copies": 1, "form": "closed, around electrons", "percent_of_the_area": 2.6, "mean_speed_1e5_m_s": 7.01}], "percent_of_the_projected_states_within_0.1_eV_of_the_Fermi_level_in_r²SCAN": {"Sc s": 8, "Sc p": 1, "Sc d": 74, "Al s": 2, "Al p": 13, "Al d": 2}, "run_times": ["r²SCAN relaxation of the crystal, with a search for lower electronic states, in the DFT code (2 atoms): 15 s on 16 vCPUs (AMD EPYC).", "PBEsol relaxation of the crystal, with a search for lower electronic states, in the DFT code (2 atoms): 18 s on 32 vCPUs (AMD EPYC).", "RPBE relaxation of the crystal, with a search for lower electronic states, in the DFT code (2 atoms): 17 s on 32 vCPUs (AMD EPYC).", "r²SCAN Fermi surface, in the DFT code (2 atoms): 11 s on 16 vCPUs (AMD EPYC).", "PBEsol Fermi surface, in the DFT code (2 atoms): 7 s on 16 vCPUs (AMD EPYC).", "RPBE Fermi surface, in the DFT code (2 atoms): 7 s on 16 vCPUs (AMD EPYC).", "r²SCAN with spin–orbit coupling Fermi surface, in the DFT code (2 atoms): 12 s on 16 vCPUs (AMD EPYC).", "LAK Fermi surface, in the DFT code (2 atoms): 8 s on 16 vCPUs (AMD EPYC).", "TASK Fermi surface, in the DFT code (2 atoms): 7 s on 16 vCPUs (AMD EPYC).", "HSE06 Fermi surface, in the DFT code (2 atoms): 9 s on 16 vCPUs (AMD EPYC)."]}